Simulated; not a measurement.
{"formula": "FrEuSb", "space_group": "P4/nmm", "property": "effective masses", "method": {"name": "r²SCAN+rVV10 without spin–orbit coupling or phonons, as the bare bands' conductivity masses, averaged over each edge's carriers at 300 K", "program": "The DFT code and BoltzTraP2 26.3.1"}, "notes": ["A carrier's mass is the harmonic mean over directions.", "The distance to the next band is the least at one k-point, among the states within 0.1 eV of the edge.", "A density-of-states mass is that of one band with both spins which would hold as many carriers.", "The moments are held in their order, which a real crystal may have lost at 300 K. Another order, even of nearly the same energy, can halve or double a heavy mass.", "Values are capped at 50 mₑ. A heavier mass is only rough, and the interpolation's noise can make it far too light.", "r²SCAN+rVV10 puts europium's filled 4f states too high, so the holes here may be theirs where a real crystal's aren't.", "Coordinates of k are in the reciprocal axes of the conventional cell.", "The remaining notes are on the crystal's structure and ground state.", "Nearly all the compounds of Fr from which the hull is built are copies of like elements' compounds, so a missing competing phase is likelier than usual.", "r²SCAN can make the volume of a compound of divalent Eu 5% too small.", "r²SCAN puts europium's filled 4f states too high, so the real gap may be much wider than r²SCAN's.", "The ground state's two gaps alone don't show whether spin–orbit coupling has inverted the bands.", "With spin–orbit coupling a gap in r²SCAN+rVV10 is usually too narrow, unless the bands are inverted, so it needn't be nearer the real one than the gap without.", "r²SCAN+rVV10 can choose the wrong magnetic order, or give one to a crystal that really has none."], "caution": "Some of these results are doubtful; see the notes after them.", "structure": {"origin_choice": 2, "cell": {"a": 5.565, "c": 8.91}, "sites": [["Fr", "2c", 0.25, 0.25, 0.3685], ["Eu", "2a", 0.75, 0.25, 0], ["Sb", "2c", 0.25, 0.25, 0.8089]], "relaxed_in": "r²SCAN+rVV10", "starting_structure": "a guess, made by putting other elements into another crystal's structure, with its cell estimated from like compounds, by learned potentials and a fit to DFT's volumes"}, "values": {"electron_mass_mₑ": 1.1, "electron_masses_by_direction_mₑ": {"in the ab plane": 1.2, "along c": 0.98}, "electron_density_of_states_mass_mₑ": 2.1, "effective_density_of_conduction_states_at_300_K_per_cm3": 7.6e+19, "conduction_bottom_at": "Γ", "distance_to_the_next_conduction_band_of_its_spin_eV": 0.0, "distance_to_the_conduction_bottom_of_the_other_spin_eV": 0.08, "hole_mass_mₑ": 37, "hole_masses_by_direction_mₑ": {"in the ab plane": 26, "along c": "over 50"}, "hole_density_of_states_mass_mₑ": 29, "effective_density_of_valence_states_at_300_K_per_cm3": 4e+21, "valence_top_at": "near k = (0.29, 0.29, 0.5)", "distance_to_the_next_valence_band_of_its_spin_eV": 0.0, "distance_to_the_valence_top_of_the_other_spin_eV": 1.1}, "ground_state": {"method": "r²SCAN+rVV10", "program": "dft", "energy_above_hull_meV_per_atom": 0, "magnetic_order": "ferromagnetic"}, "notes_on_the_results": {"notes": ["Spin–orbit coupling, which is left out, takes much of r²SCAN+rVV10's gap, so the real masses may be far from these, and even several times lighter.", "Holes, whose edge lies at a point near k = (0.29, 0.29, 0.5): 25.6 mₑ in the ab plane and 310 along c, with a harmonic mean of 36.9. Their density-of-states mass, that of one band with both spins which would hold as many carriers as all their valleys do, is 29.3 mₑ. At the edge's own wavevector, the next band of its spin lies 0.04 eV lower. Among the states within 0.1 eV of the edge, that vertical distance falls to zero. The other spin's edge lies about 1.10 eV lower.", "HSE06 puts the valence top at M, so the holes' masses may differ from these.", "The gap of these bands, 0.39 eV, is well under HSE06's, 1.54, so their edges may be other states than the real ones, or have other shapes."], "on_the_method": {"known_error": "We have no test on magnets or on bands as narrow as its holes', whose masses depend strongly on the functional, and whose real carriers often hop as small polarons."}}, "run_times": {"this_property": ["r²SCAN+rVV10 single point with band energies, 6 runs (6 atoms, 256 k-points, spin-polarised): from 37 s to 2.0 min (both of those: bands at 320 k-points) on 16 vCPUs, summing to 7.7 min.", "r²SCAN+rVV10 single point with band energies (6 atoms, 256 k-points, bands at 1 k-point, spin-polarised): 2.4 min on 4 vCPUs (Intel Xeon).", "BoltzTraP2, band interpolation and Boltzmann transport (6 atoms, 19 bands, 527 irreducible k-points): 13 s on 4 vCPUs (AMD EPYC).", "Together these used 2.2 vCPU-hours."]}}